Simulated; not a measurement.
{"series": "Paramagnetic pairs with Al on a site of La in hexagonal La₂O₃, at the charge 0", "what_changes": "its partner (a small v is a vacancy)", "about": "These values are gathered from the members' own records, and the series may have further members that aren't given here. A pair of members is compared in the methods that have both. The methods disagree on it if two put it in opposite orders, each by more than any stated margin, and it's otherwise too close to tell if one is within that margin. Signs are counted likewise. A percentage is null where the mean size is within the margin. Agreement between methods doesn't show that they're right.", "quantities": [{"quantity": "the principal hyperfine coupling of ¹³⁹La, for the shell and along the axis where it's largest in HSE06, in MHz", "methods_and_checks": ["These are calculated by DFT in VASP, in HSE06, a dielectric-dependent PBE0, r²SCAN and PBEsol, all at HSE06's static structure, with no spin–orbit coupling. Even in the hybrids, a small isotropic part can be off by tens of per cent or more for that reason, as each record's tests on radicals show. Each cell has one k-point. For the same spin density a coupling goes as 1/S. Against measured couplings, HSE06's median error in size was 7% for nuclei other than transition-metal guests' own, which passed our check, and 39% for those, which missed it: d³ and d⁵ ions were too small, and the d⁷ and d⁸ ions of Co, Ni and Cu too large."], "members": [{"member": "F_O, S = 1/2", "note": "on site 1 of O's 2 kinds (6 La at a mean 2.73 Å in the crystal); its spin is spread widely", "HSE06": 71.4}, {"member": "Ge_La, S = 1/2", "note": "never the lowest charge", "HSE06": 31.9, "DD-PBE0": 32.5, "r²SCAN": 34.6, "PBEsol": 38.7}, {"member": "H_i, S = 1/2", "note": "never the lowest charge; its spin is spread widely", "HSE06": 74.1}, {"member": "Hf_La, S = 1/2", "note": "never the lowest charge", "HSE06": 76.3, "DD-PBE0": 75.9, "r²SCAN": 84.8}, {"member": "N_O, S = 1/2", "note": "on site 1 of O's 2 kinds (6 La at a mean 2.73 Å in the crystal); never the lowest charge", "HSE06": 387.0, "DD-PBE0": 384.0, "r²SCAN": 416.0, "PBEsol": 351.0}, {"member": "Sr_La, S = 1/2", "note": "perhaps not the lowest state", "HSE06": 63.8, "DD-PBE0": 61.3, "r²SCAN": 70.5, "PBEsol": 37.0}, {"member": "Zr_La, S = 1/2", "note": "a small coupling of Zr is rough; the PAW file's error in its metal's a is large; never the lowest charge", "HSE06": 20.2, "DD-PBE0": 20.6, "r²SCAN": 20.2, "PBEsol": 22.7}]}, {"quantity": "the principal hyperfine coupling of ¹⁷O, for the shell and along the axis where it's largest in HSE06, in MHz", "methods_and_checks": ["These are calculated by DFT in VASP, in HSE06, a dielectric-dependent PBE0, r²SCAN and PBEsol, all at HSE06's static structure, with no spin–orbit coupling. Even in the hybrids, a small isotropic part can be off by tens of per cent or more for that reason, as each record's tests on radicals show. Each cell has one k-point. For the same spin density a coupling goes as 1/S. Against measured couplings, HSE06's median error in size was 7% for nuclei other than transition-metal guests' own, which passed our check, and 39% for those, which missed it: d³ and d⁵ ions were too small, and the d⁷ and d⁸ ions of Co, Ni and Cu too large."], "members": [{"member": "F_O, S = 1/2", "note": "on site 1 of O's 2 kinds (6 La at a mean 2.73 Å in the crystal); its spin is spread widely", "HSE06": -9.91}, {"member": "Ge_La, S = 1/2", "note": "never the lowest charge", "HSE06": -86.3, "DD-PBE0": -86.1, "r²SCAN": -88.5, "PBEsol": -80.7}, {"member": "H_i, S = 1/2", "note": "never the lowest charge; its spin is spread widely", "HSE06": -10.3}, {"member": "Hf_La, S = 1/2", "note": "never the lowest charge", "HSE06": -10.5, "DD-PBE0": -10.4, "r²SCAN": -11.5, "PBEsol": -6.6}, {"member": "N_O, S = 1/2", "note": "on site 1 of O's 2 kinds (6 La at a mean 2.73 Å in the crystal); never the lowest charge", "HSE06": -15.2, "DD-PBE0": -15.2, "r²SCAN": -17.6, "PBEsol": -18.1}, {"member": "Sr_La, S = 1/2", "note": "perhaps not the lowest state", "HSE06": -287.0, "DD-PBE0": -283.0, "r²SCAN": -308.0, "PBEsol": -192.0}, {"member": "Zr_La, S = 1/2", "note": "a small coupling of Zr is rough; the PAW file's error in its metal's a is large; never the lowest charge", "HSE06": -18.3, "DD-PBE0": -18.3, "r²SCAN": -20.9, "PBEsol": -14.7}]}]}